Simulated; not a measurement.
{"series": "Pairs of a vacancy of O with a defect on a site of Sc in bixbyite Sc2O3, at the charge -1", "what_changes": "the partner", "about": "These values are gathered from the members' own records, and the series may have further members that aren't given here. A pair of members is compared in the methods that have both. The methods disagree on it if two put it in opposite orders, each by more than any stated margin, and it's otherwise too close to tell if one is within that margin. Signs are counted likewise. A percentage is null where the mean size is within the margin. Agreement between methods doesn't show that they're right.", "quantities": [{"quantity": "the relaxation volume with the Fermi level tied to the valence band's edge, in Å³", "methods_and_checks": ["Plane-wave PAW DFT, from supercells' stresses, with each method on its own lattice. Against measurements, and as a share of their mean size, HSE06 missed the volumes of 12 dopants in Si, Ge, GaAs and diamond by 20% on average, the pressure shifts of 16 levels in Si, Ge, GaAs and InP by 19%, and the traceless dipoles of 6 defects in Si and diamond by 26%, with every clear sign right. Most of those levels' shifts are largely the band's own. No other host was checked, and so no oxide or nitride."], "members": [{"member": "Mg on a site of Sc", "HSE06": -0.5, "DD-r²SCAN": -0.8, "r²SCAN": -0.7}, {"member": "Zr on a site of Sc", "HSE06": 4.0, "DD-r²SCAN": 4.0, "r²SCAN": 4.1}, {"member": "a vacancy of Sc", "HSE06": 5.6, "DD-r²SCAN": 5.2, "r²SCAN": 5.1}], "agreement": {"margin": 0.7, "all methods": {"on_each_member's_sign": {"agree": 2, "disagree": 0, "too_close_to_tell": 1}, "on_each_pair's_order": {"agree": 3, "disagree": 0}}, "DD-r²SCAN against HSE06": {"on_each_member's_sign": {"agree": 2, "disagree": 0, "too_close_to_tell": 1}, "on_each_pair's_order": {"agree": 3, "disagree": 0}, "mean_difference": -0.233, "mean_absolute_difference_as_percent_of_the_mean_size": 6.9, "mean_absolute_difference_in_changes_between_members_as_percent_of_their_mean_size": 6.6}, "r²SCAN against HSE06": {"on_each_member's_sign": {"agree": 2, "disagree": 0, "too_close_to_tell": 1}, "on_each_pair's_order": {"agree": 3, "disagree": 0}, "mean_difference": -0.2, "mean_absolute_difference_as_percent_of_the_mean_size": 7.9, "mean_absolute_difference_in_changes_between_members_as_percent_of_their_mean_size": 9.8}}}]}